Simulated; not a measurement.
{"material": "Fm-3m Rb₂S(110) on F-43m BN(110)", "family": "junctions of semiconductors and insulators", "design": {"substrate": "BN F-43m", "film": "Rb2S", "fit": 1}, "method": "One abrupt interface between two stoichiometric slabs in vacuum, at 0 K, with the film strained to the substrate. Indices are on the axes of each space group's standard setting. Each crystal was relaxed beforehand in r²SCAN+rVV10 in VASP. The learned potential PET-MAD ranked its faces and endings, and with D3 chose the arrangement, and but for magnetic metals and some other magnets set the film's thinning and inner displacements and each slab's far face, which DFT holds as they are. r²SCAN+rVV10 in our DFT code (PAW, 480 eV, dipole correction) relaxed up to 6 Å on each side of the interface, and the same atoms of each slab alone, for up to three pairs of endings. The values are those of the pair with the highest work of separation less the cost of its two cuts, which is the potential's less what the bare slabs gain in DFT. Band edges are those of the unstrained bulk crystals in HSE06, plus any spin–orbit shift from r²SCAN in VASP, lined up by the atoms' potentials in each slab's middle, and followed to the interface along any field there.", "check_against_measurements": {"summary": "The valence offsets were compared with published measurements on 103 pairs, whatever face was measured, and the conduction offsets on 40, many of them derived from measured gaps. They were 0.91 and 0.93 eV off (root mean square). Half of the valence offsets were within 0.38 eV, but 19 missed by over 1 eV, and the worst by 3.9 eV. Sorted afterwards, those with a face that is said to be made neutral by a partly filled plane, or with a warning of a field, did no better than predicting no change, and those with a gap of over 6 eV were about 1.2 eV off. The work and the dipole are unchecked. About a fifth of the library was added after this comparison: most of its magnets, ordered alloys and semimetals, every crystal of over 24 atoms, and those with Pr, Nd or a noble gas.", "properties": {"valence offset": {"bar": "missed, with a mean error in a change of 0.92 eV, against a bar of 0.35 and 1.76 for predicting no change", "least_change_taken_as_resolved": "0.95 eV"}, "conduction offset": {"bar": "missed, with a mean error in a change of 0.70 eV, against a bar of 0.35 and 1.42 for predicting no change", "least_change_taken_as_resolved": "0.95 eV"}}}, "known_limit": "Our DFT code often warns that a k-mesh, which is shifted off Γ, lacks the crystal's symmetry. For 107 bulk crystals with that warning, the HSE06 gaps were within 0.1 eV of VASP's. Its effect on the slabs is untested.", "warnings": ["Nothing tests how far the two crystals would react in time, or whether this interface could be grown. Other faces, endings or oxygen contents can give very different values."], "substrate": {"formula": "BN", "space_group": "F-43m", "lattice_lengths_A": [3.611, 3.611, 3.611], "face": "(110)", "cells_in_the_ending": 1, "outer_planes_before_relaxing": "BN, BN at 1.3 Å, BN at 2.6 Å", "on_the_relaxed_bare_face": "each element's outermost atom lies at a depth of 0.0 Å for N and 0.2 Å for B", "hse06_gap_eV": 5.79, "r2scan_rvv10_gap_without_spin_orbit_coupling_eV": 4.96, "spin_orbit_coupling_included": false, "bare_ionisation_energy_eV": 7.94, "bare_electron_affinity_eV": 2.15}, "film": {"formula": "Rb2S", "space_group": "Fm-3m", "lattice_lengths_A": [7.717, 7.717, 7.717], "face": "(110)", "cells_in_the_ending": 1, "outer_planes_before_relaxing": "Rb₂S, Rb₂S at 2.7 Å", "on_the_relaxed_bare_face": "each element's outermost atom lies at a depth of 0.0 Å for Rb and 0.2 Å for S", "note": "The lattice lengths are the unstrained crystal's, and the bare levels the strained film's.", "hse06_gap_eV": 2.96, "r2scan_rvv10_gap_without_spin_orbit_coupling_eV": 2.27, "spin_orbit_coupling_included": true, "bare_ionisation_energy_eV": 4.03, "bare_electron_affinity_eV": 1.07}, "fit": "2 cells of Rb₂S(110) on 9 of BN(110), with [001] along [1-1-4], in 83.0 Å² and 240 atoms; the film is strained by −0.8% and −0.8% in the plane and +0.8% along its normal", "values": {"valence_offset_eV": 1.89, "conduction_offset_eV": -0.94, "work_of_separation_J_per_m2": 0.47, "shortest_distance_across_A": 1.97, "interface_dipole_eV": -2.02, "alignment": "straddling (type I), with the lower conduction edge in Rb₂S and the higher valence edge in Rb₂S"}, "standard_errors": {}, "definitions": {"valence_offset_eV": "The film's valence edge less the substrate's.", "conduction_offset_eV": "The film's conduction edge less the substrate's.", "work_of_separation_J_per_m2": "The energy to part the interface into two relaxed slabs, with the film still strained.", "shortest_distance_across_A": "The shortest distance between an atom of the substrate and one of the film.", "interface_dipole_eV": "How far joining raises the film's levels against the substrate's, from where a common vacuum level puts them."}, "search": ["the learned potential PET-MAD, with D3's dispersion, relaxed 32 placings, and has a work of separation of 0.54 J/m² for this one", "BN ends, before relaxing and in one cell of its face, in BN, BN at 1.3 Å, BN at 2.6 Å", "Rb₂S ends, before relaxing and in one cell of its face, in Rb₂S, Rb₂S at 2.7 Å"], "other_endings": [], "bonding": "shortest distance across 1.97 Å (S–B, the film's atom first); contacts within 1.17 times their covalent radii and 0.7 Å of both atoms' shortest: S–B 1.2 per nm² at 1.97 Å, Rb–N 9.6 per nm² at 2.91–3.40 Å, Rb–B 6.0 per nm² at 3.12–3.55 Å", "structure": {"cell_A": [[2.553, 7.221, 0.0], [-10.212, 3.611, 0.0], [0.0, 0.0, 46.08]], "symbols": "B N B N B N B N B N B N B N B N B N B N B N B N B N B N B N B N B N B N B N B N B N B N B N B N B N B N B N B N B N B N B N B N B N B N B N B N B N B N B N B N B N B N B N B N B N B N B N B N B N B N B N B N B N B N B N B N B N B N B N B N B N B N B N B N B N B N B N B N B N B N B N B N B N B N B N B N B N B N B N B N B N B N B N B N B N B N B N B N B N B N B N B N B N B N B N B N B N B N B N Rb Rb S Rb Rb S Rb Rb S Rb Rb S Rb Rb S Rb Rb S Rb Rb S Rb Rb S Rb Rb S Rb Rb S Rb Rb S Rb Rb S Rb Rb S Rb Rb S", "substrate_atoms": 198, "positions_from_the_learned_potential_A": [[-7.66, 7.03, 7.29], [-6.38, 6.38, 7.07], [-6.38, 5.41, 8.29], [-7.66, 4.53, 8.31], [-7.66, 3.61, 9.63], [-6.38, 6.32, 9.61], [-6.38, 5.42, 10.88], [-7.66, 4.51, 10.88], [-7.66, 7.22, 12.16], [-6.38, 6.32, 12.16], [-6.38, 5.42, 13.44], [-7.66, 4.51, 13.44], [-7.66, 3.61, 14.71], [-6.38, 6.32, 14.71], [-6.38, 5.42, 15.99], [-7.66, 4.51, 15.99], [-7.66, 3.6, 17.23], [-6.38, 6.32, 17.26], [-6.38, 5.43, 18.58], [-7.66, 4.54, 18.55], [-7.65, 3.45, 19.56], [-6.41, 6.32, 19.82], [-7.66, 10.64, 7.29], [-6.38, 9.99, 7.07], [-6.38, 9.02, 8.29], [-7.66, 8.14, 8.31], [-7.66, 7.22, 9.63], [-6.38, 9.93, 9.61], [-6.38, 9.03, 10.88], [-7.66, 8.12, 10.88], [-10.21, 3.61, 12.16], [-6.38, 9.93, 12.16], [-6.38, 9.03, 13.44], [-7.66, 8.12, 13.44], [-7.66, 7.22, 14.71], [-6.38, 9.93, 14.71], [-6.38, 9.03, 15.99], [-7.66, 8.12, 15.99], [-7.65, 7.21, 17.23], [-6.39, 9.93, 17.27], [-6.36, 9.0, 18.59], [-7.65, 8.14, 18.57], [-7.65, 7.0, 19.57], [-6.39, 10.03, 19.8], [-5.11, 7.03, 7.29], [-3.83, 6.38, 7.07], [-3.83, 5.41, 8.29], [-5.11, 4.53, 8.31], [-5.11, 3.61, 9.63], [-3.83, 6.32, 9.61], [-3.83, 5.42, 10.88], [-5.11, 4.51, 10.88], [-5.11, 7.22, 12.16], [-3.83, 6.32, 12.16], [-3.83, 5.42, 13.44], [-5.11, 4.51, 13.44], [-5.11, 3.61, 14.71], [-3.83, 6.32, 14.71], [-3.83, 5.42, 15.99], [-5.11, 4.51, 15.99], [-5.12, 3.61, 17.24], [-3.83, 6.32, 17.26], [-3.84, 5.43, 18.56], [-5.11, 4.55, 18.55], [-5.12, 3.45, 19.55], [-3.79, 6.3, 19.8], [-7.66, 3.42, 7.29], [-6.38, 2.76, 7.07], [-3.83, 9.02, 8.29], [-5.11, 8.14, 8.31], [-5.11, 7.22, 9.63], [-6.38, 2.71, 9.61], [-3.83, 9.03, 10.88], [-5.11, 8.12, 10.88], [-7.66, 3.61, 12.16], [-6.38, 2.71, 12.16], [-3.83, 9.03, 13.44], [-5.11, 8.12, 13.44], [-5.11, 7.22, 14.71], [-6.38, 2.71, 14.71], [-3.83, 9.03, 15.99], [-5.11, 8.12, 15.99], [-5.11, 7.23, 17.3], [-6.39, 2.7, 17.27], [-3.85, 9.01, 18.59], [-5.11, 8.14, 18.62], [-5.1, 7.07, 20.04], [-6.38, 2.81, 19.81], [-2.55, 7.03, 7.29], [-1.28, 6.38, 7.07], [-1.28, 5.41, 8.29], [-2.55, 4.53, 8.31], [-2.55, 3.61, 9.63], [-1.28, 6.32, 9.61], [-1.28, 5.42, 10.88], [-2.55, 4.51, 10.88], [-2.55, 7.22, 12.16], [-1.28, 6.32, 12.16], [-1.28, 5.42, 13.44], [-2.55, 4.51, 13.44], [-2.55, 3.61, 14.71], [-1.28, 6.32, 14.71], [-1.28, 5.42, 15.99], [-2.55, 4.51, 15.99], [-2.55, 3.6, 17.23], [-1.27, 6.32, 17.26], [-1.27, 5.41, 18.55], [-2.55, 4.53, 18.54], [-2.55, 3.43, 19.54], [-1.26, 6.37, 19.8], [-5.11, 3.42, 7.29], [-3.83, 2.76, 7.07], [-3.83, 1.8, 8.29], [-2.55, 8.14, 8.31], [-2.55, 7.22, 9.63], [-3.83, 2.71, 9.61], [-3.83, 1.81, 10.88], [-2.55, 8.12, 10.88], [-5.11, 3.61, 12.16], [-3.83, 2.71, 12.16], [-3.83, 1.81, 13.44], [-2.55, 8.12, 13.44], [-2.55, 7.22, 14.71], [-3.83, 2.71, 14.71], [-3.83, 1.81, 15.99], [-2.55, 8.12, 15.99], [-2.56, 7.22, 17.24], [-3.83, 2.71, 17.26], [-3.84, 1.8, 18.56], [-2.56, 8.14, 18.58], [-2.56, 7.0, 19.56], [-3.83, 2.79, 19.82], [-0.0, 3.42, 7.29], [-8.94, 6.38, 7.07], [-8.94, 5.41, 8.29], [-0.0, 0.92, 8.31], [-7.66, 10.83, 9.63], [-8.94, 6.32, 9.61], [-8.94, 5.42, 10.88], [0.0, 0.9, 10.88], [0.0, 3.61, 12.16], [-8.94, 6.32, 12.16], [-8.94, 5.42, 13.44], [0.0, 0.9, 13.44], [-7.66, 10.83, 14.71], [-8.94, 6.32, 14.71], [-8.94, 5.42, 15.99], [0.0, 0.9, 15.99], [-7.65, 10.82, 17.22], [-8.94, 6.32, 17.26], [-8.94, 5.42, 18.55], [-0.01, 0.94, 18.54], [-7.66, 10.67, 19.53], [-8.96, 6.37, 19.8], [-0.0, 7.03, 7.29], [1.28, 6.38, 7.07], [1.28, 5.41, 8.29], [-0.0, 4.53, 8.31], [0.0, 3.61, 9.63], [1.28, 6.32, 9.61], [1.28, 5.42, 10.88], [0.0, 4.51, 10.88], [0.0, 7.22, 12.16], [1.28, 6.32, 12.16], [1.28, 5.42, 13.44], [0.0, 4.51, 13.44], [0.0, 3.61, 14.71], [1.28, 6.32, 14.71], [1.28, 5.42, 15.99], [0.0, 4.51, 15.99], [-0.0, 3.61, 17.23], [1.28, 6.32, 17.26], [1.29, 5.4, 18.56], [0.0, 4.54, 18.57], [-0.01, 3.43, 19.57], [1.29, 6.39, 19.79], [-2.55, 3.42, 7.29], [-1.28, 2.76, 7.07], [-1.28, 1.8, 8.29], [-2.55, 0.92, 8.31], [0.0, 7.22, 9.63], [-1.28, 2.71, 9.61], [-1.28, 1.81, 10.88], [0.0, 8.12, 10.88], [-2.55, 3.61, 12.16], [-1.28, 2.71, 12.16], [-1.28, 1.81, 13.44], [-2.55, 0.9, 13.44], [0.0, 7.22, 14.71], [-1.28, 2.71, 14.71], [-1.28, 1.81, 15.99], [-2.55, 0.9, 15.99], [-0.0, 7.22, 17.23], [-1.28, 2.71, 17.25], [-1.28, 1.81, 18.55], [-2.55, 0.93, 18.57], [0.01, 7.03, 19.57], [-1.29, 2.78, 19.82], [-7.03, 9.95, 39.01], [-8.26, 6.51, 39.01], [-5.09, 7.33, 38.78], [-5.73, 5.52, 36.16], [-4.45, 9.14, 36.17], [-8.92, 4.62, 36.31], [-7.0, 10.05, 33.46], [-8.28, 6.42, 33.46], [-5.08, 7.33, 33.46], [-5.72, 5.54, 30.71], [-4.45, 9.13, 30.71], [-8.91, 4.62, 30.71], [-7.0, 10.05, 27.96], [-8.28, 6.42, 27.96], [-5.08, 7.33, 27.96], [-5.67, 5.57, 25.09], [-4.46, 9.12, 24.95], [-8.8, 4.58, 25.27], [-7.28, 10.03, 22.54], [-8.28, 6.45, 22.59], [-5.05, 7.71, 21.92], [-1.93, 8.15, 39.01], [-3.15, 4.7, 39.01], [0.01, 5.52, 38.78], [-0.62, 3.71, 36.16], [0.66, 7.34, 36.17], [-3.82, 2.82, 36.31], [-1.89, 8.24, 33.46], [-3.17, 4.61, 33.46], [0.02, 5.53, 33.46], [-0.61, 3.73, 30.71], [0.66, 7.32, 30.71], [-3.81, 2.82, 30.71], [-1.89, 8.24, 27.96], [-3.17, 4.61, 27.96], [0.02, 5.53, 27.96], [-0.69, 3.57, 25.41], [0.67, 7.42, 25.39], [-3.92, 2.87, 25.19], [-1.66, 8.36, 22.34], [-2.97, 4.88, 22.31], [-0.0, 5.47, 23.11]], "relaxed_positions_A": [[-7.66, 7.03, 7.29], [-6.38, 6.38, 7.07], [-6.38, 5.41, 8.29], [-7.66, 4.53, 8.31], [-7.66, 3.61, 9.63], [-6.38, 6.32, 9.61], [-6.38, 5.42, 10.88], [-7.66, 4.51, 10.88], [-7.66, 7.22, 12.16], [-6.38, 6.32, 12.16], [-6.38, 5.42, 13.44], [-7.66, 4.51, 13.44], [-7.66, 3.61, 14.71], [-6.38, 6.32, 14.71], [-6.38, 5.42, 15.99], [-7.66, 4.51, 15.99], [-7.66, 3.6, 17.24], [-6.38, 6.32, 17.26], [-6.38, 5.42, 18.59], [-7.67, 4.53, 18.54], [-7.66, 3.45, 19.57], [-6.42, 6.3, 19.84], [-7.66, 10.64, 7.29], [-6.38, 9.99, 7.07], [-6.38, 9.02, 8.29], [-7.66, 8.14, 8.31], [-7.66, 7.22, 9.63], [-6.38, 9.93, 9.61], [-6.38, 9.03, 10.88], [-7.66, 8.12, 10.88], [-10.21, 3.61, 12.16], [-6.38, 9.93, 12.16], [-6.38, 9.03, 13.44], [-7.66, 8.12, 13.44], [-7.66, 7.22, 14.71], [-6.38, 9.93, 14.71], [-6.38, 9.03, 15.99], [-7.66, 8.12, 15.99], [-7.65, 7.21, 17.25], [-6.38, 9.92, 17.26], [-6.35, 8.99, 18.61], [-7.65, 8.13, 18.58], [-7.65, 7.0, 19.6], [-6.38, 10.02, 19.81], [-5.11, 7.03, 7.29], [-3.83, 6.38, 7.07], [-3.83, 5.41, 8.29], [-5.11, 4.53, 8.31], [-5.11, 3.61, 9.63], [-3.83, 6.32, 9.61], [-3.83, 5.42, 10.88], [-5.11, 4.51, 10.88], [-5.11, 7.22, 12.16], [-3.83, 6.32, 12.16], [-3.83, 5.42, 13.44], [-5.11, 4.51, 13.44], [-5.11, 3.61, 14.71], [-3.83, 6.32, 14.71], [-3.83, 5.42, 15.99], [-5.11, 4.51, 15.99], [-5.12, 3.6, 17.25], [-3.83, 6.32, 17.26], [-3.83, 5.42, 18.59], [-5.1, 4.54, 18.55], [-5.12, 3.45, 19.57], [-3.79, 6.29, 19.83], [-7.66, 3.42, 7.29], [-6.38, 2.76, 7.07], [-3.83, 9.02, 8.29], [-5.11, 8.14, 8.31], [-5.11, 7.22, 9.63], [-6.38, 2.71, 9.61], [-3.83, 9.03, 10.88], [-5.11, 8.12, 10.88], [-7.66, 3.61, 12.16], [-6.38, 2.71, 12.16], [-3.83, 9.03, 13.44], [-5.11, 8.12, 13.44], [-5.11, 7.22, 14.71], [-6.38, 2.71, 14.71], [-3.83, 9.03, 15.99], [-5.11, 8.12, 15.99], [-5.11, 7.23, 17.31], [-6.39, 2.7, 17.26], [-3.85, 9.0, 18.62], [-5.1, 8.13, 18.62], [-5.1, 7.04, 20.07], [-6.38, 2.8, 19.81], [-2.55, 7.03, 7.29], [-1.28, 6.38, 7.07], [-1.28, 5.41, 8.29], [-2.55, 4.53, 8.31], [-2.55, 3.61, 9.63], [-1.28, 6.32, 9.61], [-1.28, 5.42, 10.88], [-2.55, 4.51, 10.88], [-2.55, 7.22, 12.16], [-1.28, 6.32, 12.16], [-1.28, 5.42, 13.44], [-2.55, 4.51, 13.44], [-2.55, 3.61, 14.71], [-1.28, 6.32, 14.71], [-1.28, 5.42, 15.99], [-2.55, 4.51, 15.99], [-2.56, 3.6, 17.24], [-1.27, 6.32, 17.26], [-1.27, 5.4, 18.58], [-2.55, 4.52, 18.55], [-2.56, 3.43, 19.56], [-1.26, 6.36, 19.81], [-5.11, 3.42, 7.29], [-3.83, 2.76, 7.07], [-3.83, 1.8, 8.29], [-2.55, 8.14, 8.31], [-2.55, 7.22, 9.63], [-3.83, 2.71, 9.61], [-3.83, 1.81, 10.88], [-2.55, 8.12, 10.88], [-5.11, 3.61, 12.16], [-3.83, 2.71, 12.16], [-3.83, 1.81, 13.44], [-2.55, 8.12, 13.44], [-2.55, 7.22, 14.71], [-3.83, 2.71, 14.71], [-3.83, 1.81, 15.99], [-2.55, 8.12, 15.99], [-2.56, 7.21, 17.25], [-3.84, 2.7, 17.26], [-3.85, 1.79, 18.59], [-2.56, 8.12, 18.59], [-2.56, 6.99, 19.59], [-3.84, 2.78, 19.83], [-0.0, 3.42, 7.29], [-8.94, 6.38, 7.07], [-8.94, 5.41, 8.29], [-0.0, 0.92, 8.31], [-7.66, 10.83, 9.63], [-8.94, 6.32, 9.61], [-8.94, 5.42, 10.88], [0.0, 0.9, 10.88], [0.0, 3.61, 12.16], [-8.94, 6.32, 12.16], [-8.94, 5.42, 13.44], [0.0, 0.9, 13.44], [-7.66, 10.83, 14.71], [-8.94, 6.32, 14.71], [-8.94, 5.42, 15.99], [0.0, 0.9, 15.99], [-7.65, 10.81, 17.23], [-8.94, 6.32, 17.26], [-8.94, 5.41, 18.57], [-0.0, 0.93, 18.54], [-7.65, 10.66, 19.54], [-8.95, 6.36, 19.82], [-0.0, 7.03, 7.29], [1.28, 6.38, 7.07], [1.28, 5.41, 8.29], [-0.0, 4.53, 8.31], [0.0, 3.61, 9.63], [1.28, 6.32, 9.61], [1.28, 5.42, 10.88], [0.0, 4.51, 10.88], [0.0, 7.22, 12.16], [1.28, 6.32, 12.16], [1.28, 5.42, 13.44], [0.0, 4.51, 13.44], [0.0, 3.61, 14.71], [1.28, 6.32, 14.71], [1.28, 5.42, 15.99], [0.0, 4.51, 15.99], [0.0, 3.6, 17.25], [1.28, 6.31, 17.26], [1.29, 5.39, 18.59], [0.0, 4.53, 18.57], [-0.01, 3.43, 19.6], [1.3, 6.38, 19.79], [-2.55, 3.42, 7.29], [-1.28, 2.76, 7.07], [-1.28, 1.8, 8.29], [-2.55, 0.92, 8.31], [0.0, 7.22, 9.63], [-1.28, 2.71, 9.61], [-1.28, 1.81, 10.88], [0.0, 8.12, 10.88], [-2.55, 3.61, 12.16], [-1.28, 2.71, 12.16], [-1.28, 1.81, 13.44], [-2.55, 0.9, 13.44], [0.0, 7.22, 14.71], [-1.28, 2.71, 14.71], [-1.28, 1.81, 15.99], [-2.55, 0.9, 15.99], [0.0, 7.21, 17.25], [-1.28, 2.71, 17.25], [-1.28, 1.8, 18.57], [-2.56, 0.92, 18.58], [0.01, 7.02, 19.59], [-1.29, 2.77, 19.82], [-7.04, 9.99, 39.06], [-8.26, 6.54, 39.06], [-5.1, 7.36, 38.83], [-5.74, 5.55, 36.21], [-4.46, 9.18, 36.21], [-8.93, 4.66, 36.36], [-7.01, 10.08, 33.51], [-8.29, 6.45, 33.51], [-5.09, 7.37, 33.51], [-5.73, 5.57, 30.76], [-4.46, 9.16, 30.76], [-8.92, 4.66, 30.76], [-7.01, 10.08, 28.0], [-8.29, 6.45, 28.0], [-5.09, 7.37, 28.01], [-5.7, 5.59, 25.2], [-4.46, 9.12, 25.06], [-8.81, 4.61, 25.28], [-7.27, 10.1, 22.59], [-8.27, 6.52, 22.65], [-5.06, 7.69, 21.94], [-1.94, 8.18, 39.06], [-3.16, 4.74, 39.06], [0.0, 5.56, 38.83], [-0.63, 3.75, 36.21], [0.65, 7.37, 36.21], [-3.83, 2.85, 36.36], [-1.9, 8.28, 33.51], [-3.18, 4.65, 33.51], [0.01, 5.56, 33.51], [-0.62, 3.77, 30.76], [0.65, 7.36, 30.76], [-3.82, 2.85, 30.76], [-1.9, 8.28, 28.0], [-3.18, 4.65, 28.0], [0.01, 5.56, 28.01], [-0.69, 3.62, 25.46], [0.65, 7.44, 25.45], [-3.92, 2.91, 25.19], [-1.68, 8.34, 22.42], [-3.01, 4.85, 22.4], [-0.01, 5.5, 23.1]], "largest_force_eV_per_A": 0.233}, "run_times": ["structure search with the learned potential PET-MAD and D3 (240 atoms): 835 s on 16 vCPUs (AMD EPYC).", "r²SCAN+rVV10 potentials and edges of a bulk crystal in our DFT code, 2 runs (2 to 3 atoms): 4 to 5 s each on 16 vCPUs (AMD EPYC).", "HSE06 band edges of a bulk crystal in our DFT code, 2 runs (2 to 3 atoms): 5 to 6 s each on 16 vCPUs (AMD EPYC).", "r²SCAN+rVV10 relaxation of a slab in our DFT code, 3 runs (42 to 240 atoms): 31 to 699 s each on 16 vCPUs (AMD EPYC, Intel Xeon).", "r²SCAN+rVV10 single point of a slab in our DFT code, 3 runs (42 to 240 atoms): 36 to 197 s each on 16 vCPUs (AMD EPYC, Intel Xeon)."]}